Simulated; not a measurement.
{"formula": "Zr5Sn3Ge", "space_group": "P6_3/mcm", "property": "Bader charges", "method": {"name": "r²SCAN, with Bader's analysis of the density", "program": "our DFT code", "known_error": "In our tests on over 100 crystals, our DFT code's and VASP's mean charges of an element differed by 0.01 e in the median, and by about 0.3 e at most, in perchlorates, where our DFT code's match a calculation with all the electrons."}, "notes": ["Sites are numbered by element in the order of the structure's list, and are given only where an element's atoms differ by 0.05 e or more.", "A Bader charge is not an oxidation state: in a salt it's usually smaller, and in an alloy it also counts how the atoms share the space.", "Our own script averages the atoms' charges, and gives any maximum of the density on a bond between two like atoms of a non-metal or metalloid to those atoms.", "Electrons between the atoms, as in an electride, count as an atom's unless the density has a maximum there.", "The values leave out spin–orbit coupling."], "values": {"mean_charges_e": {"Zr": 1.19, "Sn": -1.53, "Ge": -1.37}, "charges_of_unlike_sites_e": {"Zr1": 0.99, "Zr2": 1.32}, "mean_basin_volumes_Å3": {"Zr": 16.7, "Sn": 29.3, "Ge": 21.9}}, "structure": {"cell": {"a": 8.701, "c": 5.898}, "sites": [["Zr", "4d", "1/3", "2/3", 0], ["Zr", "6g", 0.2622, 0, 0.25], ["Sn", "6g", 0.6063, 0, 0.25], ["Ge", "2b", 0, 0, 0]], "relaxed_in": "r²SCAN", "starting_structure": "a guess, made by putting other elements into another crystal's structure, and relaxing or resizing it with learned potentials"}, "ground_state": {"method": "r²SCAN", "program": "our DFT code", "energy_above_hull_meV_per_atom": 0, "magnetic_order": "none"}, "run_times": {"this_property": ["Our DFT code, r²SCAN single point with Bader charges (18 atoms, 324 k-points): 18 s on 16 vCPUs (AMD EPYC)."]}}